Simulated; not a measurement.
{"property": "binding of a point defect to a dislocation", "host": "Pt", "host_structure": "fcc", "dislocation": "1/2⟨110⟩ 60° dislocation", "burgers_vector": "1/2⟨110⟩, 2.77 Å long", "line": "⟨110⟩", "glide_plane": "{111}", "defect": "V in place of Pt", "series": ["Substitutes for Pt, and its vacancy, at the 1/2⟨110⟩ 60° dislocation in Pt, by defect", "V in place of Pt at the dislocations of Pt, by dislocation", "Substitutional V at the 1/2⟨110⟩ 60° dislocation in fcc elements, by host"], "definition": "The defect's energy in the perfect crystal less that at its best place found at the core, each over the same cell without it, so that a positive value means attraction. The defect is defined by the atoms added and removed, and may take any shape.", "cell": "A periodic cell of 630 atoms, 8.3 Å long along the line, has two straight dislocations of opposite sign. Each lies 22 Å from the nearest other, and the cell was strained to cancel its mean normal stresses across the line, which leaves shear stresses of up to 0.9 GPa. Like dislocations repeat every 42 Å on a glide plane, which makes a split or spread core narrower than a lone one. One dislocation takes the defect.", "method": "Plane-wave PAW DFT in our DFT code, at 0 K, with no vibrations or spin–orbit coupling. Every run has a cutoff of 330 eV (the middle of its fade, and below the program's default for many elements), with our DFT code's larger frozen core for Pt, and Gaussian smearing of 0.25 eV. PBEsol relaxed the structures, at its own lattice. The values in r²SCAN and RPBE are single points on those, scaled to each one's own volume. Each supercell's energy follows our DFT code's search for lower electronic states, magnetic ones included. The reference is a perfect supercell of 243 atoms with the same length along the line. Forces are under 0.02 eV/Å, with the atoms over 11 Å across the line from the defect held, on a 1×1×2 k-mesh that is shifted by a quarter step. Half-shifted meshes of 1×2×7 and 3×3×8 in the two cells, run from the same moments with no new search, change PBEsol's binding by -0.02 eV, which is added to each method's value. They also decide between places within 0.08 eV.", "search": "At the core the learned potential PET-OMat made 37 relaxations, from unlike sites and from random leaps. DFT relaxed 6 structures: the lowest of those and some sites picked for their strain or bonding. The perfect crystal was searched likewise, with 1 in DFT.", "known_errors": "This kind of calculation narrowly missed its check against measurements. r²SCAN gave 9 of 13 bindings within a factor of 1.5 (median error 18%), while H in Al, N in Fe, O in Ta and Ag in Al were 36 to 70% too weak. Differences between like cases had 13 of 16 signs right, but a median error of 53%, where 50% was allowed. That covers only the hosts Al, Fe, Ni, Cu, Ag, Ta and W. In a test with embedded-atom potentials, this cell bound a vacancy 15% more strongly in Al and 26% more strongly in Cu than a cell over twice as wide. In 5 DFT repeats, a line at least half as long again changed the binding by 0.015 eV (3%) on average. In 11 random cases, a search twice as wide and from another seed changed none by over 0.03 eV (3%). On nine bindings in Al, Cu, Mo and W, eight of them in smaller cells, r²SCAN in VASP differed by 0.012 eV (2%) on average, and by at most 0.035 eV (9%). On 27 in Al, Nb and Ta it differed by 0.029 eV (4%) on average, and most for Fe, whose moments differed too: by 0.12 eV (14%) in Ta, and by 0.23 eV in Nb, where our DFT code found no binding. In 58 tests of r²SCAN, PBEsol and RPBE on small cells, these settings gave forces within 0.5% of those at 600 eV with the default cores.", "doubts": ["Some of these results are doubtful; see the notes after them."], "binding_energy_eV": {"PBEsol": 0.01, "r²SCAN": 0.0, "RPBE": 0.01}, "agreement": "At least one is within 0.03 eV of zero, so the sign is unsure. They span 0.01 eV, or 150% of their mean size.", "by_place": {"about": "PBEsol's binding at each unlike place that it relaxed, on the relaxations' mesh, plus the finer meshes' change of the best place's binding. So the other rows can be 0.1 eV off.", "columns": ["x from the core's middle (Å)", "y", "the clean site's volume (% over the crystal's)", "nearest atoms", "binding (eV)"], "rows": [[1.8, -5.0, -1.1, "12 Pt at 2.65–2.74 Å", 0.01], [-7.7, -11.7, -0.2, "12 Pt at 2.69–2.75 Å", -0.02, "between the dislocations"], [5.7, -2.5, -0.8, "12 Pt at 2.62–2.75 Å", -0.03], [-2.0, -0.5, -1.8, "11 Pt at 2.56–2.74 Å", -0.12], [2.6, -0.5, -0.4, "11 Pt at 2.54–2.88 Å", -0.16], [0.9, 2.0, 7.7, "12 Pt at 2.60–3.07 Å", -0.22]]}, "structures_in_PBEsol": {"about": "Of the main states. Atoms are given in Å from the guest, with z along the line, and at the core y normal to {111}. The crystal's nearest neighbours are 2.77 Å apart. A Löwdin charge depends on its basis, and suits only a comparison of the two places.", "clean_core": {"atoms_unlike_the_crystal's_by_common_neighbour_analysis_in_2.77_ang_of_line": {"hcp": 4, "other": 3}}, "at_the_core": {"ang_from_the_core's_middle": 5.3, "side": "the extra half-plane's (compressed)", "clean_site's_Voronoi_volume_percent_over_the_crystal's": -1.1, "nearest_atoms": "12 Pt at 2.65–2.74 Å", "ang_off_its_site": 0.01, "host_atoms_that_moved_over_0.3_bonds": 0, "Lowdin_charge_e": 0.36, "moment_added_to_the_cell_muB": 0.0, "atoms": ["V 0.00 0.00 0.00", "Pt -2.30 -0.05 -1.32", "Pt 2.31 0.06 1.31", "Pt -2.30 -0.05 1.40", "Pt -0.78 2.21 -1.33", "Pt 0.78 -2.22 1.34", "Pt 2.32 0.06 -1.41", "Pt 0.01 -0.01 2.72", "Pt 0.78 -2.22 -1.38", "Pt 0.00 -0.01 -2.73", "Pt -0.78 2.21 1.40", "Pt 1.53 2.26 -0.03", "Pt -1.53 -2.27 0.01", "Pt -3.13 2.23 0.09", "Pt 3.16 -2.20 -0.07", "Pt 1.56 2.32 2.75", "Pt -1.56 -2.33 -2.77", "Pt -1.56 -2.33 2.79", "Pt 1.56 2.32 -2.81"]}, "in_the_perfect_crystal": {"nearest_atoms": "12 Pt at 2.71–2.72 Å", "ang_off_its_site": 0.0, "host_atoms_that_moved_over_0.3_bonds": 0, "Lowdin_charge_e": 0.36, "moment_added_to_the_cell_muB": 0.0, "atoms": ["V 0.00 0.00 0.00", "Pt 1.57 2.21 0.00", "Pt -1.56 -2.21 0.00", "Pt -2.35 0.00 1.36", "Pt 2.35 0.00 -1.36", "Pt -0.78 2.22 1.36", "Pt -2.35 0.00 -1.36", "Pt -0.78 2.21 -1.36", "Pt 0.78 -2.22 -1.36", "Pt 2.35 0.00 1.36", "Pt 0.78 -2.22 1.36", "Pt 0.00 0.00 2.72", "Pt 0.00 0.00 -2.72", "Pt -3.20 2.27 0.00", "Pt 3.20 -2.27 0.00", "Pt 1.60 2.27 -2.78", "Pt -1.60 -2.27 2.78", "Pt -1.60 -2.27 -2.78", "Pt 1.60 2.27 2.78"]}}, "notes_on_the_results": {"doubts": ["The defect is hardly bound or is repelled, so the value is only that of the best place tried, 5 Å from the core's middle, and would tend to zero farther out."]}, "run_times": ["PBEsol relaxation of the host alone in the dipole's cell, with a search for lower electronic states, in our DFT code (630 atoms): 167 s on one H200.", "a search of a defect's sites and shapes, with the learned potential PET-OMat, 2 runs (243 to 630 atoms): 104 to 122 s each on 16 vCPUs (AMD EPYC).", "PBEsol relaxation of the defect in the dipole's cell, with a search for lower electronic states, in our DFT code, 6 runs (630 atoms): 134 to 175 s each on one H100.", "PBEsol single point of the host alone in the dipole's cell, on a finer mesh, in our DFT code (630 atoms): 41 s on one H100.", "PBEsol single point of the defect in the dipole's cell, on a finer mesh, in our DFT code, 2 runs (630 atoms): 44 to 51 s each on one H100.", "r²SCAN single point of the defect in the dipole's cell, with a search for lower electronic states, in our DFT code (630 atoms): 197 s on one H100.", "r²SCAN single point of the host alone in the dipole's cell, with a search for lower electronic states, in our DFT code (630 atoms): 267 s on one H100.", "RPBE single point of the defect in the dipole's cell, with a search for lower electronic states, in our DFT code (630 atoms): 113 s on one H100.", "RPBE single point of the host alone in the dipole's cell, with a search for lower electronic states, in our DFT code (630 atoms): 136 s on one H100.", "PBEsol relaxation of the host alone in the perfect supercell, with a search for lower electronic states, in our DFT code (243 atoms): 576 s on 16 vCPUs (AMD EPYC).", "PBEsol relaxation of the defect in the perfect supercell, with a search for lower electronic states, in our DFT code (243 atoms): 25 s on one H100.", "PBEsol single point of the host alone in the perfect supercell, on a finer mesh, in our DFT code (243 atoms): 25 s on one H200.", "PBEsol single point of the defect in the perfect supercell, on a finer mesh, in our DFT code (243 atoms): 34 s on one H100.", "r²SCAN single point of the defect in the perfect supercell, with a search for lower electronic states, in our DFT code (243 atoms): 30 s on one H100.", "r²SCAN single point of the host alone in the perfect supercell, with a search for lower electronic states, in our DFT code (243 atoms): 1,167 s on 16 vCPUs (AMD EPYC).", "RPBE single point of the defect in the perfect supercell, with a search for lower electronic states, in our DFT code (243 atoms): 21 s on one H100.", "RPBE single point of the host alone in the perfect supercell, with a search for lower electronic states, in our DFT code (243 atoms): 668 s on 16 vCPUs (AMD EPYC)."]}